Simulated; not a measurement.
{"material": "Pm-3m Sc₃InN(110) on I4/mmm Pr₂O₂Te(103)", "family": "metals on semiconductors and insulators", "design": {"substrate": "Pr2O2Te", "film": "Sc3InN", "fit": 1}, "method": "One abrupt interface between two stoichiometric slabs in vacuum, at 0 K, with the film strained to the substrate. Indices are on the axes of each space group's standard setting. Each crystal was relaxed beforehand in r²SCAN+rVV10 in VASP. The learned potential PET-MAD ranked its faces and endings, and with D3 chose the arrangement, and but for magnetic metals and some other magnets set the film's thinning and inner displacements and each slab's far face, which DFT holds as they are. r²SCAN+rVV10 in our DFT code (PAW, 480 eV, dipole correction) relaxed up to 6 Å on each side of the interface, and the same atoms of each slab alone, for up to three pairs of endings. The values are those of the pair with the highest work of separation less the cost of its two cuts, which is the potential's less what the bare slabs gain in DFT. Band edges are those of the unstrained bulk crystals in HSE06, plus any spin–orbit shift from r²SCAN in VASP, lined up by the atoms' potentials in each slab's middle, and followed to the interface along any field there.", "check_against_measurements": {"summary": "The barriers were compared with published measurements on 249 pairs, whatever face was measured and with a pair's two barriers related by its measured gap, and were 0.45 eV off for electrons and 0.53 for holes (root mean square), with the largest misses on wide gaps. Their differences between two substrates under one metal beat predicting none, though for electrons only narrowly without the gaps of over 5 eV, but those between two metals on one substrate didn't: they were 0.44 eV off against 0.38, though 70% of those measured at 0.2 eV or more had the right sign. The works were compared with those of 62 pairs, mostly from liquid drops on ceramics or glass and then raised by 28% (the median by which the solid metals' calculated surface energies exceed their liquids' measured surface tensions), and were 0.76 J/m² too high on average, most of all on nitrides, SiC and diamond, and their differences were worse than predicting none (1.04 against 0.54 J/m²). The dipole is unchecked. Where two metals' barriers were calculated to differ by 0.65 eV or more, the measured difference was typically a third of that, so a ranking of metals is the calculation's, and may not hold in real contacts. The 25 electron barriers that were calculated at 0.6 eV or less, with 1.5 eV or more for holes, were 0.5 eV too low on average. About a fifth of the library was added after this comparison: most of its magnets, ordered alloys and semimetals, every crystal of over 24 atoms, and those with Pr, Nd or a noble gas. Eleven electron barriers with those metals, seven of them Cr's, were then 0.77 eV off, or 0.43 without Cr on BN, which was 2.2 eV too low. Three more were stopped unfinished.", "properties": {"electron barrier": {"bar": "missed, with an error in a change of substrate of 0.63 eV, against a bar of 0.40 and 1.31 for predicting no change", "least_change_taken_as_resolved": "0.65 eV"}, "hole barrier": {"bar": "missed, with an error in a change of substrate of 0.80 eV, against a bar of 0.40 and 1.71 for predicting no change", "least_change_taken_as_resolved": "0.8 eV"}}, "failed": {"a barrier's change between two metals on one substrate": "an error of 0.44 eV, against a bar of 0.40 and 0.38 for predicting no change", "work of separation": "an error in a change of 1.04 J/m², against a bar of 0.45 and 0.54 for predicting no change"}}, "known_limit": "Against measurements of liquid metals on crystals with a gap, this method's works of separation did worse than predicting no change. They are those of ideal, clean faces, and can be many times the measured ones, above all on diamond, SiC and nitrides.", "warnings": ["The 4f electrons of Pr are held in the core, as for a trivalent atom, by pslibrary's PAW files with an added f projector that was set by agreement with VASP.", "In real Pr₂O₂Te, 4f levels can lie inside this gap, which may then be narrower, and neither code has them.", "Nothing tests how far the two crystals would react in time, or whether this interface could be grown. Other faces, endings or oxygen contents can give very different values."], "substrate": {"formula": "Pr2O2Te", "space_group": "I4/mmm", "lattice_lengths_A": [4.078, 4.078, 12.969], "face": "(103)", "cells_in_the_ending": 1, "outer_planes_before_relaxing": "O, Pr₂Te at 0.7 Å, O at 1.5 Å, O at 3.0 Å", "on_the_relaxed_bare_face": "each element's outermost atom lies at a depth of 0.0 Å for O, 0.7 Å for Te and 0.7 Å for Pr", "hse06_gap_eV": 2.25, "r2scan_rvv10_gap_without_spin_orbit_coupling_eV": 2.06, "spin_orbit_coupling_included": true, "bare_ionisation_energy_eV": 4.47, "bare_electron_affinity_eV": 2.23}, "film": {"formula": "Sc3InN", "space_group": "Pm-3m", "lattice_lengths_A": [4.453, 4.453, 4.453], "face": "(110)", "cells_in_the_ending": 1, "outer_planes_before_relaxing": "Sc, ScInN at 1.6 Å (the cut goes through a plane of Sc₂, and leaves it partly filled, with Sc)", "on_the_relaxed_bare_face": "each element's outermost atom lies at a depth of 0.0 Å for Sc, 1.3 Å for N and 1.4 Å for In", "note": "The lattice lengths are the unstrained crystal's, and the bare levels the strained film's.", "bare_work_function_eV": 2.86}, "fit": "4 cells of Sc₃InN(110) on 3 of Pr₂O₂Te(103), with [1-1-2] along [3-3-1], in 109.1 Å² and 185 atoms; the film is strained by +0.1% and −2.9% in the plane and +0.7% along its normal", "values": {"electron_barrier_eV": 0.44, "hole_barrier_eV": 1.81, "work_of_separation_J_per_m2": 1.36, "shortest_distance_across_A": 1.99, "interface_dipole_eV": 0.19}, "standard_errors": {}, "definitions": {"electron_barrier_eV": "The substrate's conduction edge less the Fermi level.", "hole_barrier_eV": "The Fermi level less the substrate's valence edge.", "work_of_separation_J_per_m2": "The energy to part the interface into two relaxed slabs, with the film still strained.", "shortest_distance_across_A": "The shortest distance between an atom of the substrate and one of the film.", "interface_dipole_eV": "How far joining raises the film's levels against the substrate's, from where a common vacuum level puts them."}, "search": ["the learned potential PET-MAD, with D3's dispersion, relaxed 32 placings, and has a work of separation of 1.31 J/m² for this one", "Pr₂O₂Te ends, before relaxing and in one cell of its face, in O, Pr₂Te at 0.7 Å, O at 1.5 Å, O at 3.0 Å", "Sc₃InN ends, before relaxing and in one cell of its face, in Sc, ScInN at 1.6 Å (the cut goes through a plane of Sc₂, and leaves it partly filled, with Sc)", "the potential has no spin, and was given La in place of Pr"], "other_endings": [], "bonding": "shortest distance across 1.99 Å (Sc–O, the film's atom first); contacts within 1.17 times their covalent radii and 0.7 Å of both atoms' shortest: Sc–O 1.8 per nm² at 1.99–2.02 Å, Sc–Te 2.8 per nm² at 2.88–3.54 Å, Sc–Pr 2.8 per nm² at 3.96–4.19 Å", "structure": {"cell_A": [[-6.118, -8.915, 0.0], [6.118, -8.915, 0.0], [0.0, 0.0, 48.0]], "symbols": "O Pr Te Pr O O Pr Te Pr O O Pr Te Pr O O Pr Te Pr O O Pr Te Pr O O Pr Te Pr O O Pr Te Pr O O Pr Te Pr O O Pr Te Pr O O Pr Te Pr O O Pr Te Pr O O Pr Te Pr O O Pr Te Pr O O Pr Te Pr O O Pr Te Pr O O Pr Te Pr O O Pr Te Pr O O Pr Te Pr O O Pr Te Pr O O Pr Te Pr O O Pr Te Pr O Sc Sc In N Sc Sc Sc In N Sc Sc Sc In N Sc Sc Sc In N Sc Sc Sc In N Sc Sc Sc In N Sc Sc Sc In N Sc Sc Sc In N Sc Sc Sc In N Sc Sc Sc In N Sc Sc Sc In N Sc Sc Sc In N Sc Sc Sc In N Sc Sc Sc In N Sc Sc Sc In N Sc Sc Sc In N Sc", "substrate_atoms": 105, "positions_from_the_learned_potential_A": [[0.0, -4.91, 7.32], [-0.0, -7.17, 8.01], [-0.01, -1.06, 8.0], [-2.04, -4.04, 8.03], [-2.04, -6.26, 8.77], [0.0, -7.6, 10.28], [4.08, -9.91, 10.9], [0.0, -3.86, 10.97], [-2.04, -6.75, 11.12], [-0.0, -0.09, 11.75], [4.08, -10.39, 13.25], [-2.04, -3.74, 13.92], [-0.0, -6.64, 13.99], [0.0, -0.62, 14.06], [-0.0, -2.88, 14.73], [-2.04, -4.28, 16.22], [-2.04, -6.54, 16.89], [4.08, -9.43, 16.96], [0.0, -3.42, 17.03], [-0.0, -5.68, 17.7], [-2.04, -7.08, 19.18], [-0.0, -0.42, 19.86], [-2.04, -3.32, 19.93], [0.0, -6.22, 20.0], [-0.0, -8.47, 20.67], [0.0, -0.94, 22.18], [-0.02, -3.21, 22.78], [-2.03, -6.14, 22.95], [4.08, -8.95, 22.99], [4.08, -11.24, 23.69], [-0.0, -3.74, 25.15], [-0.11, -6.03, 25.74], [-2.18, -8.93, 26.29], [4.1, -11.77, 25.99], [-2.06, -5.16, 26.43], [-2.04, -13.82, 7.32], [4.08, -7.17, 8.01], [-2.05, -9.98, 8.0], [2.03, -4.04, 8.03], [2.04, -6.26, 8.77], [4.08, -7.6, 10.28], [-4.08, -9.91, 10.9], [-2.04, -12.78, 10.97], [2.04, -6.75, 11.12], [-2.04, -9.01, 11.75], [-4.08, -10.39, 13.25], [2.04, -3.74, 13.92], [4.08, -6.64, 13.99], [-2.04, -9.53, 14.06], [-2.04, -11.79, 14.73], [2.04, -4.28, 16.22], [2.04, -6.54, 16.89], [-4.08, -9.43, 16.96], [-2.04, -12.33, 17.03], [-2.04, -14.59, 17.7], [2.04, -7.08, 19.18], [-2.04, -9.33, 19.86], [2.04, -3.32, 19.93], [4.08, -6.22, 20.0], [4.08, -8.47, 20.67], [-2.03, -9.86, 22.19], [-2.02, -12.14, 22.8], [2.06, -6.09, 23.05], [-4.08, -8.97, 22.97], [-4.06, -11.26, 23.62], [-2.01, -12.67, 25.27], [-1.98, -14.85, 26.05], [2.04, -8.86, 25.91], [-4.1, -11.72, 25.86], [1.95, -5.1, 26.76], [2.04, -13.82, 7.32], [-4.08, -7.17, 8.01], [2.03, -9.98, 8.0], [-0.0, -12.95, 8.03], [-0.0, -15.18, 8.77], [-4.08, -7.6, 10.28], [-0.0, -9.91, 10.9], [2.04, -12.78, 10.97], [-0.0, -15.66, 11.12], [2.04, -9.01, 11.75], [-0.0, -10.39, 13.25], [-0.0, -12.65, 13.92], [-4.08, -6.64, 13.99], [2.04, -9.53, 14.06], [2.04, -11.79, 14.73], [-0.0, -13.19, 16.22], [-0.0, -15.45, 16.89], [-0.0, -9.43, 16.96], [2.04, -12.33, 17.03], [2.04, -14.59, 17.7], [-0.0, -15.99, 19.18], [2.04, -9.33, 19.86], [-0.0, -12.23, 19.93], [-4.08, -6.22, 20.0], [-4.08, -8.47, 20.67], [2.04, -9.84, 22.2], [2.05, -12.1, 22.81], [-0.02, -14.99, 23.02], [-0.0, -8.96, 22.97], [-0.01, -11.22, 23.67], [2.04, -12.58, 25.16], [-4.01, -5.99, 25.69], [-0.02, -17.8, 25.84], [0.02, -11.65, 25.95], [0.14, -13.93, 26.8], [-1.97, -4.73, 40.68], [-0.13, -6.96, 39.52], [-3.2, -6.96, 39.29], [-0.35, -4.74, 39.41], [1.37, -13.65, 37.99], [-1.7, -4.73, 37.72], [-3.32, -6.96, 36.24], [-0.23, -6.96, 36.25], [2.8, -13.65, 36.24], [-1.8, -4.73, 34.68], [1.26, -13.65, 34.68], [-0.25, -6.95, 33.1], [-3.28, -6.97, 33.1], [-0.25, -4.72, 33.1], [1.38, -13.68, 31.63], [-1.68, -4.7, 31.33], [-3.15, -6.91, 29.74], [-0.1, -6.92, 30.05], [2.69, -13.66, 29.98], [0.86, -13.74, 28.67], [4.15, -9.19, 40.68], [-0.13, -2.5, 39.52], [2.92, -11.42, 39.29], [5.77, -9.2, 39.41], [1.37, -9.19, 37.99], [4.42, -9.19, 37.72], [2.8, -11.42, 36.24], [-0.23, -2.51, 36.25], [2.8, -9.19, 36.24], [4.32, -9.19, 34.68], [1.26, -9.19, 34.68], [-0.24, -2.5, 33.07], [2.84, -11.43, 33.1], [5.86, -9.21, 33.09], [1.35, -9.2, 31.63], [4.42, -9.27, 31.35], [2.85, -11.46, 29.81], [-0.15, -2.5, 29.83], [2.7, -9.21, 29.98], [1.13, -9.14, 28.61], [-1.97, -13.65, 40.68], [-0.13, -15.88, 39.52], [2.92, -6.96, 39.29], [-0.35, -13.65, 39.41], [1.37, -4.73, 37.99], [-1.7, -13.65, 37.72], [2.8, -6.96, 36.24], [-0.23, -15.88, 36.25], [2.8, -4.74, 36.24], [-1.8, -13.65, 34.68], [1.26, -4.73, 34.68], [-0.26, -15.9, 33.1], [2.83, -6.97, 33.12], [-0.25, -13.65, 33.12], [1.38, -4.71, 31.64], [-1.64, -13.64, 31.38], [2.95, -7.0, 30.0], [-0.17, -15.96, 30.07], [2.81, -4.75, 30.06], [1.34, -4.8, 28.64], [-1.97, -9.19, 40.68], [-0.13, -11.42, 39.52], [-3.2, -11.42, 39.29], [-0.35, -9.2, 39.41], [-4.74, -9.19, 37.99], [-1.7, -9.19, 37.72], [-3.32, -11.42, 36.24], [-0.23, -11.42, 36.25], [-3.32, -9.19, 36.24], [-1.8, -9.19, 34.68], [-4.86, -9.19, 34.68], [-0.25, -11.41, 33.09], [-3.28, -11.4, 33.1], [-0.26, -9.19, 33.11], [-4.77, -9.18, 31.56], [-1.69, -9.14, 31.36], [-3.2, -11.38, 29.91], [-0.17, -11.38, 30.0], [-3.35, -9.16, 29.97], [-4.8, -9.1, 28.44]], "relaxed_positions_A": [[0.0, -4.91, 7.32], [-0.0, -7.17, 8.01], [-0.01, -1.06, 8.0], [-2.04, -4.04, 8.03], [-2.04, -6.26, 8.77], [0.0, -7.6, 10.28], [4.08, -9.91, 10.9], [0.0, -3.86, 10.97], [-2.04, -6.75, 11.12], [-0.0, -0.09, 11.75], [4.08, -10.39, 13.25], [-2.04, -3.74, 13.92], [0.0, -6.64, 13.99], [0.0, -0.62, 14.06], [0.0, -2.88, 14.73], [-2.04, -4.28, 16.22], [-2.04, -6.54, 16.89], [4.08, -9.43, 16.96], [0.0, -3.42, 17.03], [0.0, -5.68, 17.7], [-2.04, -7.08, 19.18], [0.0, -0.42, 19.86], [-2.04, -3.32, 19.93], [0.0, -6.22, 20.0], [0.0, -8.47, 20.67], [-0.0, -0.96, 22.15], [-0.02, -3.22, 22.83], [-2.02, -6.15, 22.9], [4.08, -9.0, 22.98], [4.08, -11.27, 23.67], [0.02, -3.77, 25.15], [-0.08, -6.05, 25.73], [-2.11, -8.97, 26.09], [4.06, -11.83, 26.0], [-2.02, -5.21, 26.48], [-2.04, -13.82, 7.32], [4.08, -7.17, 8.01], [-2.05, -9.98, 8.0], [2.03, -4.04, 8.03], [2.04, -6.26, 8.77], [4.08, -7.6, 10.28], [-4.08, -9.91, 10.9], [-2.04, -12.78, 10.97], [2.04, -6.75, 11.12], [-2.04, -9.01, 11.75], [-4.08, -10.39, 13.25], [2.04, -3.74, 13.92], [4.08, -6.64, 13.99], [-2.04, -9.53, 14.06], [-2.04, -11.79, 14.73], [2.04, -4.28, 16.22], [2.04, -6.54, 16.89], [-4.08, -9.43, 16.96], [-2.04, -12.33, 17.03], [-2.04, -14.59, 17.7], [2.04, -7.08, 19.18], [-2.04, -9.33, 19.86], [2.04, -3.32, 19.93], [4.08, -6.22, 20.0], [4.08, -8.47, 20.67], [-2.03, -9.89, 22.15], [-2.01, -12.16, 22.83], [2.06, -6.09, 22.95], [-4.07, -9.02, 22.96], [-4.06, -11.28, 23.57], [-2.01, -12.72, 25.22], [-1.96, -14.86, 26.07], [2.04, -8.82, 25.79], [-4.06, -11.76, 25.85], [1.96, -5.12, 26.77], [2.04, -13.82, 7.32], [-4.08, -7.17, 8.01], [2.03, -9.98, 8.0], [-0.0, -12.95, 8.03], [-0.0, -15.18, 8.77], [-4.08, -7.6, 10.28], [-0.0, -9.91, 10.9], [2.04, -12.78, 10.97], [-0.0, -15.66, 11.12], [2.04, -9.01, 11.75], [0.0, -10.39, 13.25], [0.0, -12.65, 13.92], [-4.08, -6.64, 13.99], [2.04, -9.53, 14.06], [2.04, -11.79, 14.73], [0.0, -13.19, 16.22], [0.0, -15.45, 16.89], [0.0, -9.43, 16.96], [2.04, -12.33, 17.03], [2.04, -14.59, 17.7], [0.0, -15.99, 19.18], [2.04, -9.33, 19.86], [0.0, -12.23, 19.93], [-4.08, -6.22, 20.0], [-4.08, -8.47, 20.67], [2.04, -9.86, 22.16], [2.06, -12.13, 22.83], [-0.0, -15.01, 22.95], [-0.0, -9.01, 22.96], [0.0, -11.26, 23.64], [2.04, -12.66, 25.11], [-4.0, -6.06, 25.74], [-0.02, -17.81, 25.75], [0.05, -11.71, 25.93], [0.12, -13.97, 26.74], [-1.98, -4.74, 40.65], [-0.15, -6.96, 39.49], [-3.22, -6.97, 39.26], [-0.37, -4.74, 39.37], [1.36, -13.65, 37.95], [-1.71, -4.74, 37.68], [-3.34, -6.97, 36.2], [-0.24, -6.96, 36.22], [2.78, -13.65, 36.21], [-1.81, -4.73, 34.64], [1.25, -13.65, 34.64], [-0.27, -6.96, 33.05], [-3.31, -6.97, 33.05], [-0.28, -4.73, 33.05], [1.33, -13.67, 31.57], [-1.71, -4.72, 31.31], [-3.18, -6.91, 29.67], [-0.14, -6.95, 29.94], [2.7, -13.67, 29.95], [0.91, -13.76, 28.59], [4.13, -9.19, 40.65], [-0.15, -2.51, 39.49], [2.9, -11.42, 39.26], [5.75, -9.2, 39.37], [1.36, -9.19, 37.95], [4.4, -9.19, 37.68], [2.78, -11.42, 36.2], [-0.24, -2.51, 36.22], [2.78, -9.2, 36.21], [4.31, -9.19, 34.64], [1.25, -9.19, 34.64], [-0.27, -2.5, 33.04], [2.81, -11.43, 33.06], [5.84, -9.2, 33.05], [1.3, -9.22, 31.54], [4.37, -9.25, 31.35], [2.83, -11.48, 29.76], [-0.22, -2.47, 29.86], [2.7, -9.21, 29.93], [1.16, -9.23, 28.5], [-1.98, -13.65, 40.65], [-0.15, -15.88, 39.49], [2.9, -6.97, 39.26], [-0.37, -13.66, 39.37], [1.36, -4.74, 37.95], [-1.71, -13.65, 37.68], [2.78, -6.97, 36.2], [-0.24, -15.88, 36.22], [2.78, -4.74, 36.21], [-1.81, -13.65, 34.64], [1.25, -4.73, 34.64], [-0.28, -15.89, 33.06], [2.81, -6.97, 33.07], [-0.27, -13.65, 33.07], [1.34, -4.71, 31.58], [-1.69, -13.65, 31.35], [2.9, -6.99, 29.92], [-0.24, -15.96, 29.99], [2.76, -4.73, 30.0], [1.26, -4.73, 28.59], [-1.98, -9.19, 40.65], [-0.15, -11.42, 39.49], [-3.22, -11.42, 39.26], [-0.37, -9.2, 39.37], [-4.76, -9.19, 37.95], [-1.71, -9.19, 37.68], [-3.34, -11.42, 36.2], [-0.24, -11.42, 36.22], [-3.33, -9.2, 36.21], [-1.81, -9.19, 34.64], [-4.87, -9.19, 34.64], [-0.28, -11.42, 33.06], [-3.31, -11.4, 33.06], [-0.28, -9.19, 33.06], [-4.82, -9.17, 31.49], [-1.73, -9.15, 31.33], [-3.21, -11.38, 29.8], [-0.23, -11.41, 29.97], [-3.38, -9.16, 29.91], [-4.82, -9.1, 28.36]], "largest_force_eV_per_A": 0.074}, "run_times": ["structure search with the learned potential PET-MAD and D3 (185 atoms): 285 s on 16 vCPUs (AMD EPYC).", "r²SCAN+rVV10 potentials and edges of a bulk crystal in our DFT code (5 atoms): 6 s on 16 vCPUs (AMD EPYC).", "HSE06 band edges of a bulk crystal in our DFT code (5 atoms): 37 s on 16 vCPUs (Intel Xeon).", "r²SCAN+rVV10 relaxation of a slab in our DFT code, 3 runs (80 to 185 atoms): 103 to 1,211 s each on 16 vCPUs (AMD EPYC).", "r²SCAN+rVV10 single point of a slab in our DFT code (185 atoms): 333 s on 60 vCPUs (AMD EPYC).", "r²SCAN+rVV10 single point of a slab in our DFT code, 2 runs (80 to 105 atoms): 131 to 309 s each on 16 vCPUs (AMD EPYC)."]}